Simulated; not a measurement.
{"property": "how strain changes a point defect's energies", "host": "bixbyite In2O3", "formula": "In2O3", "defect": "Al on a site of In paired with an interstitial H", "symbol": "Al_In–H_i", "method": "Plane-wave PAW DFT, in a supercell of 160 sites with one k-point away from Γ, Gaussian smearing of 0.01 eV and no symmetry, at 0 K and without vibrations, dispersion or spin–orbit coupling. Each charge starts from its own lowest site, structure and spin, which a search of many sites, rebonded shapes and random moves had found in r²SCAN and HSE06, without strain and with an older build. HSE06 relaxed the atoms to 0.005 eV/Å without strain, and to 0.01 at each strain of the series. DD-r²SCAN and r²SCAN each moved the atoms again, without strain. Each method has its own lattice and elastic constants, and its cutoff's middle is 510 eV in HSE06, 570 eV in DD-r²SCAN and 570 eV in r²SCAN. DD-r²SCAN is a dielectric-dependent global hybrid on r²SCAN, whose 23.2% of exact exchange is the inverse of r²SCAN's optical permittivity. Each relaxed cell was searched for lower electronic states. A strained one starts from the unstrained structure and magnetic order, so another form may come lower under strain. Dipoles come from the stress less the perfect supercell's, averaged over the defect's own symmetry. Charged formation energies have Kumagai and Oba's correction, with r²SCAN's static permittivity and its slope in the strain. Their dipoles take the band edge's own slope, in place of the program's estimated offset.", "known_error": "Against measurements, and as a share of their mean size, HSE06 missed the volumes of 12 dopants in Si, Ge, GaAs and diamond by 20% on average, the pressure shifts of 16 levels in Si, Ge, GaAs and InP by 19%, and the traceless dipoles of 6 defects in Si and diamond by 26%, with every clear sign right. Most of those levels' shifts are largely the band's own. No other host was checked, and so no oxide or nitride.", "definitions": "Strain and stress are positive in tension. The conventional cell's a lies along x and its b in the plane of x and y, and tensors are listed as xx, yy, zz, yz, xz and xy. The elastic dipole is minus the formation energy's slope in the strain, with the atoms' chemical potentials fixed. The relaxation volume is that energy's slope in the pressure, where 1 Å³ is 6.24 meV/GPa. It's the crystal's change of volume at a fixed number of sites. An atom's listed neighbours are only its nearest, and may leave out bonds that are over about a tenth longer. A charged defect's values depend on where its electrons go, and have the Fermi level tied to the valence band's top unless they name the conduction band. Where a strain splits either edge, dipoles and slopes take its mean, while the series takes the highest valence state and the lowest conduction one. Under biaxial strain the crystal is a film on the named plane with a free face, and under uniaxial stress a bar along the named direction with free sides, both by linear elasticity. Slopes are for the printed orientation under each equivalent plane or direction. The series takes at each sign the one that lowers the energy most, as if the defect could turn. The values hold only for the printed form and its copies under the host's symmetry. Any form on an unlike site or along an unlike bond wasn't strained, though it can lie close in energy and have slopes of the other sign.", "notes": [], "host_crystal": {"space_group": "Ia-3", "a_b_c_Å": {"HSE06": [10.139, 10.139, 10.139], "DD-r²SCAN": [10.079, 10.079, 10.079], "r²SCAN": [10.157, 10.157, 10.157]}, "volume_per_atom_Å3": {"HSE06": 13.03, "DD-r²SCAN": 12.8, "r²SCAN": 13.1}, "bulk_modulus_GPa": {"HSE06": 171, "DD-r²SCAN": 186, "r²SCAN": 169}, "elastic_constants_in_HSE06_GPa": {"C11": 260, "C12": 127, "C44": 67}, "band_gap_eV": {"HSE06": 2.64, "DD-r²SCAN": 3.67, "r²SCAN": 1.67}, "gap_under_pressure_meV_per_GPa": {"HSE06": 37.1, "DD-r²SCAN": 35.6, "r²SCAN": 33.7}, "dipole_to_add_per_unit_charge_for_the_conduction_band_in_HSE06_eV": [6.3, 6.3, 6.3, 0.0, 0.0, 0.0]}, "states": [{"charge": 1, "net_spin_μB": 0, "structure_in_HSE06": {"point_group_within_0.1_Å": "1", "in_words": "One H lies between the sites, with 1 O at 0.98 Å. One Al has 6 O at 1.90 to 2.05 Å, and lies on a site of In, which in the perfect crystal has 6 neighbours at a mean 2.18 Å. The host's other largest moves are O by 0.40 Å.", "nearest_atoms_Å": ["H 0.04 -0.41 1.11", "Al -0.05 0.41 -1.11", "O 0.62 -0.79 0.42", "O -0.84 1.61 -2.35", "O 1.28 -0.52 -2.21", "O -1.29 -0.95 -1.87", "O -1.31 1.18 0.22", "O 1.26 1.64 -0.23"]}, "Bader_charges_and_volumes_in_HSE06": "H +0.60 e and 1.5 Å³; Al +2.58 e and 3.5 Å³; the perfect host's In +1.97 e and 12.1 Å³; the perfect host's O -1.32 e and 13.6 Å³", "elastic_dipole_eV": {"HSE06": [-8.9, -7.0, -9.8, -1.0, -0.9, 0.6], "DD-r²SCAN": [-9.5, -7.7, -10.4, -1.1, -0.9, 0.6], "r²SCAN": [-8.8, -7.0, -9.7, -0.9, -0.8, 0.4]}, "relaxation_volume_Å3": {"HSE06": -8.0, "DD-r²SCAN": -7.9, "r²SCAN": -8.0}, "relaxation_volume_with_the_Fermi_level_at_the_conduction_band_Å3": {"HSE06": -2.1, "DD-r²SCAN": -2.2, "r²SCAN": -2.6}, "slopes_of_the_formation_energy": {"meV_per_%_of_biaxial_strain": {"(0 0 1)": {"HSE06": 64, "DD-r²SCAN": 67, "r²SCAN": 61}, "(0 1 0)": {"HSE06": 118, "DD-r²SCAN": 121, "r²SCAN": 115}, "(1 0 0)": {"HSE06": 81, "DD-r²SCAN": 84, "r²SCAN": 79}}, "meV_per_%_of_strain_under_uniaxial_stress": {"[1 1 0], [0 1 -1]": {"HSE06": 14, "DD-r²SCAN": 15, "r²SCAN": 15}, "[1 -1 0], [1 0 -1]": {"HSE06": 28, "DD-r²SCAN": 30, "r²SCAN": 27}, "[1 0 1]": {"HSE06": 52, "DD-r²SCAN": 53, "r²SCAN": 50}, "[0 1 1]": {"HSE06": 41, "DD-r²SCAN": 44, "r²SCAN": 39}}}}], "agreement_of_the_methods": "Each of the defect's volumes and slopes has 3 methods. Of the 9 that aren't close to zero, they agree on every sign, and their range is a median 7% of the largest size.", "series_in_HSE06": {"hydrostatic_pressure": {"volume_change_%": [-1.5, 0.0, 1.5], "pressure_GPa": [2.66, 0.0, -2.47], "band_gap_eV": [2.734, 2.637, 2.543], "charge_+1": {"change_in_formation_energy_meV": [-133, 0, 124], "the_same_at_the_conduction_band_meV": [-36, 0, 29], "mean_distance_from_H_to_its_1_nearest_O_Å": [0.977, 0.976, 0.975], "mean_distance_from_Al_to_its_6_nearest_O_Å": [1.971, 1.982, 1.992]}}, "biaxial_strain_on_(0 0 1)_unless_another_is_named": {"strain_%": [-2.0, -1.0, 0.0, 1.0, 2.0], "stress_GPa": [-5.54, -2.7, 0.0, 2.56, 4.99], "volume_change_per_unit_strain": 1.02, "band_gap_eV": [2.72, 2.685, 2.637, 2.558, 2.467], "rise_of_the_valence_top_beyond_its_mean_slope_meV": [38, 15, 0, 13, 33], "charge_+1": {"plane": ["(0 1 0)", "(0 1 0)", null, "(0 0 1)", "(0 0 1)"], "change_in_formation_energy_meV": [-212, -107, 0, 76, 157], "the_same_at_the_conduction_band_meV": [-130, -59, 0, -4, -13], "mean_distance_from_H_to_its_1_nearest_O_Å": [0.982, 0.979, 0.976, 0.977, 0.977], "mean_distance_from_Al_to_its_6_nearest_O_Å": [1.967, 1.974, 1.982, 1.988, 1.995]}}, "uniaxial_stress_along_[1 1 0]_unless_another_is_named": {"strain_%": [-1.0, 0.0, 1.0], "stress_GPa": [-1.81, 0.0, 1.74], "volume_change_per_unit_strain": 0.35, "band_gap_eV": [2.654, 2.637, 2.612], "rise_of_the_valence_top_beyond_its_mean_slope_meV": [5, 0, 3], "charge_+1": {"direction": ["[1 0 1]", null, "[1 1 0]"], "change_in_formation_energy_meV": [-48, 0, 16], "the_same_at_the_conduction_band_meV": [-31, 0, -10], "mean_distance_from_H_to_its_1_nearest_O_Å": [0.976, 0.976, 0.976], "mean_distance_from_Al_to_its_6_nearest_O_Å": [1.979, 1.982, 1.984]}}}, "run_times": ["HSE06 relaxation and search for lower states of the perfect supercell, in the DFT code (160 atoms): 33 s on one H200.", "HSE06 relaxation and search for lower states, in the DFT code (161 atoms): 32 s on one H200.", "HSE06 relaxations and searches for lower states under strain of the perfect supercell, in the DFT code (160 atoms): 53 s on one H100.", "HSE06 relaxations and searches for lower states under strain of the perfect supercell, in the DFT code, 4 runs (160 atoms): 62 to 116 s each on one H200.", "HSE06 relaxations and searches for lower states under strain, in the DFT code (161 atoms): 199 s on one H200.", "DD-r²SCAN relaxation and search for lower states of the perfect supercell, in the DFT code (160 atoms): 50 s on one H100.", "DD-r²SCAN relaxation and search for lower states, in the DFT code (161 atoms): 49 s on one H200.", "r²SCAN relaxation and search for lower states of the perfect supercell, in the DFT code (160 atoms): 91 s on 16 vCPUs (AMD EPYC).", "r²SCAN relaxation and search for lower states, in the DFT code (161 atoms): 255 s on 16 vCPUs (Intel Xeon)."]}